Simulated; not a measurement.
{"formula": "RaLaZnRuO6", "space_group": "Cm", "property": "magnetic ground state among collinear orders", "method": {"name": "r²SCAN", "program": "dft", "known_error": "On insulators without a U in our tests, it told rightly whether a magnet has a net moment or is an antiferromagnet in 124 of 135, missed measured ordered moments by 0.4 μB on average, and gave an order to 9 of 22 that really have none."}, "notes": ["The moments are spins alone, and a site's is that within a sphere whose radius is about 0.4 of its atom's shortest bond. That holds only a third to three quarters of a 4d or 5d ion's spin.", "A label such as O1 counts that element's sites, in the structure's order.", "The values with spin–orbit coupling rest on a further run, with no atom moved and the spins started along c. All the others leave it out.", "Nearly all the compounds of Ra from which the hull is built are copies of like elements' compounds, so a missing competing phase is likelier than usual.", "With spin–orbit coupling a gap in r²SCAN is usually too narrow, so it needn't be nearer the real one than the gap without.", "The magnetic orders were compared without spin–orbit coupling, which is strong on Ru, and can change which is lowest."], "caution": "Some of these results are doubtful; see the notes after them.", "structure": {"cell": {"a": 9.814, "b": 5.715, "c": 5.728, "beta": 125.33}, "sites": [["Ra", "2a", 0, 0, 0], ["La", "2a", 0.4991, 0, 0.511], ["Zn", "2a", 0.7472, 0, 0.2494], ["Ru", "2a", 0.2489, 0, 0.7468], ["O", "2a", 0.0087, 0, 0.4736], ["O", "2a", 0.4906, 0, 0.0718], ["O", "4b", 0.2179, 0.2583, 0.9389], ["O", "4b", 0.2836, 0.2273, 0.5254]], "relaxed_in": "r²SCAN", "starting_structure": "a guess, made by putting other elements into another crystal's structure, with its cell estimated from like compounds, by learned potentials and a fit to DFT's volumes"}, "values": {"magnetic_order": "antiferromagnetic", "kind_of_order_is_decided_in_this_method": true, "net_moment_μB_per_formula_unit": 0.0, "site_moments_μB": {"Ru": [1.51, -1.51], "O1": [0.16, -0.16], "O2": [0.11, -0.11], "O3": [0.13, -0.13], "O4": [0.11, -0.11]}, "with_spin_orbit": {"sizes_of_spin_moments_μB": {"Ru": 1.5, "O": 0.12}}, "without_it_on_the_same_k_points": {"sizes_of_spin_moments_μB": {"Ru": 1.51, "O": 0.12}}, "list_of_orders": [{"order": "the ground state's order (spins opposed in half of the Ru–Ru pairs at 5.68 Å and 3/4 at 5.71 Å)", "energy_meV_per_magnetic_atom": -25}, {"order": "spins opposed in all of the Ru–Ru pairs at 5.68 Å and half at 5.71 Å", "energy_meV_per_magnetic_atom": -23}, {"order": "spins opposed in half of the Ru–Ru pairs at 5.68 Å and half at 5.71 Å", "energy_meV_per_magnetic_atom": -21}, {"order": "spins opposed in all of the Ru–Ru pairs at 5.68 Å and 1/4 at 5.71 Å", "energy_meV_per_magnetic_atom": -17.0}, {"order": "parallel spins", "energy_meV_per_magnetic_atom": 0}]}, "ground_state": {"method": "r²SCAN", "program": "dft", "energy_above_hull_meV_per_atom": 54}, "notes_on_the_results": {"notes": ["By their coarse meshes of k-points, the list's energies can be several meV off.", "Spins are opposed in half of the Ru–Ru pairs at 5.68 Å and in 3/4 at 5.71 Å. The spins form alternating (1 1 −1) layers, 4.0 Å apart.", "This is the lowest state found from seven collinear starts. The list's distances and energies, per Ru, are from rougher runs with fewer k-points, on the structure relaxed from parallel spins. With the full k-points, and relaxed only where that promised a gain, this state lies 25 meV per Ru below parallel spins. Relaxing this order promised next to no gain, so its structure is the one to which the parallel start relaxed. The list leaves out further states, from −15.4 up.", "Without a U, the gap in r²SCAN of a compound with moments on an open d shell can be several times too narrow."]}}